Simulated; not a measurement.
{"material": "P2/c Lu₂WO₆(101) on Fm-3m KI(100)", "family": "junctions of semiconductors and insulators", "design": {"substrate": "KI", "film": "Lu2WO6", "fit": 1}, "method": "One abrupt interface between two stoichiometric slabs in vacuum, at 0 K, with the film strained to the substrate. Indices are on the axes of each space group's standard setting. Each crystal was relaxed beforehand in r²SCAN+rVV10 in VASP. The learned potential PET-MAD ranked its faces and endings, and with D3 chose the arrangement, and but for magnetic metals and some other magnets set the film's thinning and inner displacements and each slab's far face, which DFT holds as they are. r²SCAN+rVV10 in our DFT code (PAW, 480 eV, dipole correction) relaxed up to 6 Å on each side of the interface, and the same atoms of each slab alone, for up to three pairs of endings. The values are those of the pair with the highest work of separation less the cost of its two cuts, which is the potential's less what the bare slabs gain in DFT. Band edges are those of the unstrained bulk crystals in HSE06, plus any spin–orbit shift from r²SCAN in VASP, lined up by the atoms' potentials in each slab's middle, and followed to the interface along any field there.", "check_against_measurements": {"summary": "The valence offsets were compared with published measurements on 103 pairs, whatever face was measured, and the conduction offsets on 40, many of them derived from measured gaps. They were 0.91 and 0.93 eV off (root mean square). Half of the valence offsets were within 0.38 eV, but 19 missed by over 1 eV, and the worst by 3.9 eV. Sorted afterwards, those with a face that is said to be made neutral by a partly filled plane, or with a warning of a field, did no better than predicting no change, and those with a gap of over 6 eV were about 1.2 eV off. The work and the dipole are unchecked. About a fifth of the library was added after this comparison: most of its magnets, ordered alloys and semimetals, every crystal of over 24 atoms, and those with Pr, Nd or a noble gas.", "properties": {"valence offset": {"bar": "missed, with a mean error in a change of 0.92 eV, against a bar of 0.35 and 1.76 for predicting no change", "least_change_taken_as_resolved": "0.95 eV"}, "conduction offset": {"bar": "missed, with a mean error in a change of 0.70 eV, against a bar of 0.35 and 1.42 for predicting no change", "least_change_taken_as_resolved": "0.95 eV"}}}, "known_limit": "Where our DFT code holds a lanthanide's 4f shell in the core, it uses pslibrary's PAW files with an added f projector. That projector was set by agreement with VASP, so a repeat in VASP isn't wholly independent. Our DFT code often warns that a k-mesh, which is shifted off Γ, lacks the crystal's symmetry. For 107 bulk crystals with that warning, the HSE06 gaps were within 0.1 eV of VASP's. Its effect on the slabs is untested.", "warnings": ["The 4f electrons of Lu are held in the core, as for a trivalent atom, by pslibrary's PAW files with an added f projector that was set by agreement with VASP.", "Only those faces of Lu₂WO₆ that have small cells were tried, so it may have one of lower energy.", "Nothing tests how far the two crystals would react in time, or whether this interface could be grown. Other faces, endings or oxygen contents can give very different values."], "caution": "Some of these results are doubtful; see the notes after them.", "substrate": {"formula": "KI", "space_group": "Fm-3m", "lattice_lengths_A": [7.013, 7.013, 7.013], "face": "(100)", "cells_in_the_ending": 1, "outer_planes_before_relaxing": "KI, KI at 3.5 Å", "on_the_relaxed_bare_face": "each element's outermost atom lies at a depth of 0.0 Å for I and 0.0 Å for K", "hse06_gap_eV": 4.71, "r2scan_rvv10_gap_without_spin_orbit_coupling_eV": 4.57, "spin_orbit_coupling_included": true, "bare_ionisation_energy_eV": 5.9, "bare_electron_affinity_eV": 1.19}, "film": {"formula": "Lu2WO6", "space_group": "P2/c", "lattice_lengths_A": [7.454, 5.209, 11.105], "face": "(101)", "cells_in_the_ending": 1, "outer_planes_before_relaxing": "O, O₅ at 0.7 Å, LuW at 1.4 Å, Lu₃ at 1.7 Å (the cut goes through a plane of O₆, and leaves it partly filled, with O)", "on_the_relaxed_bare_face": "each element's outermost atom lies at a depth of 0.0 Å for O, 1.0 Å for W and 1.3 Å for Lu", "note": "The lattice lengths are the unstrained crystal's, and the bare levels the strained film's.", "hse06_gap_eV": 4.74, "r2scan_rvv10_gap_without_spin_orbit_coupling_eV": 3.73, "spin_orbit_coupling_included": true, "bare_ionisation_energy_eV": 8.36, "bare_electron_affinity_eV": 3.61}, "fit": "1 cell of Lu₂WO₆(101) on 3 of KI(100), with [010] along [011], in 73.8 Å² and 162 atoms; the film is strained by −0.1% and −4.8% in the plane and +2.4% along its normal", "values": {"valence_offset_eV": -1.54, "conduction_offset_eV": -1.51, "work_of_separation_J_per_m2": 0.7, "shortest_distance_across_A": 2.65, "interface_dipole_eV": 0.92, "alignment": "staggered (type II), with the lower conduction edge in Lu₂WO₆ and the higher valence edge in KI"}, "standard_errors": {}, "definitions": {"valence_offset_eV": "The film's valence edge less the substrate's.", "conduction_offset_eV": "The film's conduction edge less the substrate's.", "work_of_separation_J_per_m2": "The energy to part the interface into two relaxed slabs, with the film still strained.", "shortest_distance_across_A": "The shortest distance between an atom of the substrate and one of the film.", "interface_dipole_eV": "How far joining raises the film's levels against the substrate's, from where a common vacuum level puts them."}, "search": ["the learned potential PET-MAD, with D3's dispersion, relaxed 32 placings of 2 pairs of endings, and has a work of separation of 0.71 J/m² for this one", "KI ends, before relaxing and in one cell of its face, in KI, KI at 3.5 Å", "Lu₂WO₆ ends, before relaxing and in one cell of its face, in O, O₅ at 0.7 Å, LuW at 1.4 Å, Lu₃ at 1.7 Å (the cut goes through a plane of O₆, and leaves it partly filled, with O)"], "other_endings": ["in the same DFT with Lu₂WO₆ ending in O, O₅ at 0.6 Å, LuW at 1.3 Å, Lu₃ at 1.6 Å (the cut goes through a plane of O₆, and leaves it partly filled, with O), which ranks 0.04 J/m² behind: valence offset −1.30 eV, conduction offset −1.27 eV, dipole +1.34 eV and work of separation 0.53 J/m², with a bare ionisation energy of 8.55 eV for Lu₂WO₆ and O–K nearest across (its joined cell's furthest atom, of I, moved 1.64 Å; less sure, for a rearranged joined cell)"], "bonding": "shortest distance across 2.65 Å (O–K, the film's atom first); contacts within 1.17 times their covalent radii and 0.7 Å of both atoms' shortest: O–K 6.8 per nm² at 2.65–2.91 Å, Lu–I 2.7 per nm² at 3.04–3.12 Å", "structure": {"cell_A": [[4.959, 0.0, 0.0], [0.0, 14.877, 0.0], [0.0, 0.0, 53.76]], "symbols": "K I K I K I K I K I K I K I K I K I K I K I K I K I K I K I K I K I K I O O O O O O W Lu Lu Lu Lu W O O O O O O O O O O O O W Lu Lu Lu Lu W O O O O O O O O O O O O W Lu Lu Lu Lu W O O O O O O O O O O O O W Lu Lu Lu Lu W O O O O O O O O O O O O W Lu Lu Lu Lu W O O O O O O O O O O O O W Lu Lu Lu Lu W O O O O O O O O O O O O W Lu Lu Lu Lu W O O O O O O", "substrate_atoms": 36, "positions_from_the_learned_potential_A": [[2.48, 2.48, 7.11], [0.0, 0.0, 7.08], [0.01, 0.01, 10.58], [2.48, 2.48, 10.6], [2.48, 2.48, 14.1], [4.96, 0.0, 14.1], [0.0, 0.0, 17.6], [2.48, 2.48, 17.6], [2.48, 2.48, 21.02], [4.96, 14.85, 21.01], [0.02, 0.06, 24.6], [2.46, 2.34, 24.3], [2.48, 7.44, 7.11], [0.0, 4.96, 7.08], [0.01, 4.97, 10.58], [2.48, 7.44, 10.6], [2.48, 7.44, 14.1], [-0.0, 4.96, 14.1], [0.0, 4.96, 17.6], [2.48, 7.44, 17.6], [2.48, 7.41, 21.12], [4.95, 5.0, 21.13], [4.86, 4.22, 25.43], [0.93, 7.46, 26.42], [2.48, 12.4, 7.11], [0.0, 9.92, 7.08], [0.01, 9.93, 10.58], [2.48, 12.4, 10.6], [2.48, 12.4, 14.1], [-0.0, 9.92, 14.1], [0.0, 9.92, 17.6], [2.48, 12.4, 17.6], [2.48, 12.4, 21.13], [4.96, 9.88, 21.29], [4.94, 10.61, 25.3], [2.49, 12.62, 24.53], [0.3, 11.94, 46.68], [3.05, 6.95, 46.27], [2.76, 10.82, 46.04], [3.68, 1.69, 46.16], [0.45, 9.25, 46.47], [0.71, 14.7, 46.18], [4.52, 10.61, 45.7], [2.28, 2.89, 45.05], [1.65, 12.81, 45.21], [4.45, 6.05, 45.18], [2.19, 8.56, 45.33], [4.58, 0.56, 45.03], [0.13, 11.64, 44.24], [0.72, 1.84, 44.2], [4.02, 9.25, 44.32], [1.09, 7.03, 44.19], [3.3, 14.21, 44.55], [3.25, 4.53, 44.34], [3.29, 1.9, 43.55], [3.56, 6.73, 43.34], [0.71, 14.25, 43.6], [2.54, 11.84, 43.33], [0.8, 4.54, 43.78], [1.51, 9.49, 43.29], [2.04, 5.75, 42.97], [4.26, 12.92, 42.64], [4.82, 8.29, 42.5], [1.92, 0.74, 42.42], [4.33, 3.45, 42.45], [2.01, 10.67, 42.0], [1.42, 6.84, 41.67], [0.6, 11.75, 41.45], [2.54, 4.49, 41.72], [0.61, 2.08, 41.4], [3.38, 9.49, 41.37], [3.49, 14.5, 41.39], [3.04, 11.88, 40.82], [3.11, 1.99, 40.75], [0.95, 9.43, 40.73], [3.97, 6.88, 40.63], [0.99, 14.66, 40.64], [0.11, 4.6, 40.53], [4.52, 0.85, 40.15], [2.33, 8.05, 39.86], [1.7, 3.31, 39.7], [4.54, 10.75, 39.7], [2.33, 13.45, 39.53], [4.52, 5.78, 39.25], [0.11, 2.03, 38.86], [0.99, 6.85, 38.75], [3.97, 14.62, 38.76], [0.95, 12.08, 38.66], [3.11, 4.64, 38.64], [3.04, 9.63, 38.57], [3.47, 7.02, 38.07], [3.4, 12.01, 38.0], [0.6, 4.57, 37.98], [2.54, 2.03, 37.88], [0.56, 9.8, 37.89], [1.44, 14.62, 37.78], [1.99, 10.87, 37.39], [4.18, 3.19, 37.11], [4.81, 13.33, 36.95], [1.97, 5.9, 36.94], [4.18, 8.6, 36.78], [1.99, 0.92, 36.49], [1.44, 12.05, 36.11], [0.56, 1.99, 36.0], [2.54, 9.76, 36.01], [0.6, 7.22, 35.91], [3.4, 14.66, 35.89], [3.47, 4.77, 35.83], [3.04, 2.16, 35.32], [3.11, 7.15, 35.25], [0.95, 14.59, 35.22], [3.97, 12.05, 35.13], [0.99, 4.94, 35.14], [0.11, 9.76, 35.03], [4.52, 6.01, 34.64], [2.33, 13.21, 34.36], [1.7, 8.48, 34.19], [4.54, 1.04, 34.19], [2.33, 3.74, 34.03], [4.52, 10.94, 33.74], [0.11, 7.19, 33.36], [0.99, 12.02, 33.25], [3.97, 4.9, 33.26], [0.95, 2.36, 33.16], [3.16, 9.77, 33.13], [3.11, 14.75, 33.07], [3.48, 12.15, 32.51], [3.39, 2.29, 32.54], [0.64, 9.71, 32.49], [2.56, 7.27, 32.22], [0.66, 0.01, 32.46], [1.42, 4.91, 32.22], [2.04, 1.12, 31.9], [4.29, 8.37, 31.48], [4.82, 3.52, 31.41], [1.94, 11.03, 31.46], [4.28, 13.73, 31.28], [2.03, 6.05, 30.96], [1.52, 2.3, 30.62], [0.71, 7.2, 30.27], [2.58, 14.84, 30.56], [0.73, 12.4, 30.31], [3.5, 5.01, 30.5], [3.37, 9.96, 30.3], [3.15, 7.28, 29.61], [3.33, 12.49, 29.39], [1.08, 4.79, 29.64], [4.05, 2.47, 29.62], [0.78, 9.92, 29.66], [0.18, 0.11, 29.67], [4.59, 11.22, 28.94], [2.24, 3.26, 28.64], [1.69, 13.82, 28.67], [4.46, 5.85, 28.72], [2.31, 8.92, 28.72], [4.55, 1.17, 28.26], [0.72, 11.96, 27.73], [0.51, 2.52, 27.46], [3.67, 10.21, 27.7], [2.8, 0.94, 27.87], [3.29, 4.67, 27.56], [0.33, 14.72, 27.21]], "relaxed_positions_A": [[2.48, 2.48, 7.11], [0.0, 0.0, 7.08], [0.01, 0.01, 10.58], [2.48, 2.48, 10.6], [2.48, 2.48, 14.1], [4.96, 0.0, 14.1], [0.0, 0.0, 17.6], [2.48, 2.48, 17.6], [2.48, 2.5, 21.02], [4.96, 14.86, 21.04], [0.02, 0.07, 24.58], [2.45, 2.34, 24.33], [2.48, 7.44, 7.11], [0.0, 4.96, 7.08], [0.01, 4.97, 10.58], [2.48, 7.44, 10.6], [2.48, 7.44, 14.1], [0.0, 4.96, 14.1], [0.0, 4.96, 17.6], [2.48, 7.44, 17.6], [2.47, 7.43, 21.09], [4.95, 5.03, 21.23], [4.85, 4.24, 25.4], [0.94, 7.46, 26.42], [2.48, 12.4, 7.11], [0.0, 9.92, 7.08], [0.01, 9.93, 10.58], [2.48, 12.4, 10.6], [2.48, 12.4, 14.1], [0.0, 9.92, 14.1], [0.0, 9.92, 17.6], [2.48, 12.4, 17.6], [2.48, 12.41, 21.18], [4.96, 9.87, 21.46], [4.93, 10.59, 25.26], [2.5, 12.66, 24.67], [0.3, 11.94, 46.6], [3.05, 6.94, 46.19], [2.76, 10.82, 45.96], [3.68, 1.68, 46.07], [0.45, 9.24, 46.38], [0.71, 14.69, 46.09], [4.52, 10.61, 45.61], [2.29, 2.88, 44.97], [1.65, 12.81, 45.13], [4.46, 6.04, 45.1], [2.19, 8.55, 45.24], [4.58, 0.56, 44.94], [0.13, 11.64, 44.15], [0.72, 1.84, 44.11], [4.02, 9.25, 44.23], [1.09, 7.03, 44.11], [3.3, 14.2, 44.46], [3.25, 4.52, 44.25], [3.29, 1.9, 43.46], [3.56, 6.72, 43.25], [0.71, 14.24, 43.51], [2.54, 11.84, 43.25], [0.81, 4.54, 43.69], [1.51, 9.49, 43.2], [2.04, 5.75, 42.89], [4.26, 12.92, 42.56], [4.82, 8.29, 42.42], [1.92, 0.73, 42.34], [4.33, 3.45, 42.37], [2.01, 10.66, 41.91], [1.43, 6.84, 41.59], [0.6, 11.75, 41.37], [2.54, 4.48, 41.64], [0.61, 2.08, 41.32], [3.38, 9.49, 41.28], [3.49, 14.49, 41.3], [3.04, 11.87, 40.73], [3.12, 1.98, 40.67], [0.95, 9.42, 40.64], [3.97, 6.88, 40.54], [0.99, 14.65, 40.56], [0.12, 4.6, 40.45], [4.52, 0.84, 40.06], [2.33, 8.05, 39.78], [1.7, 3.31, 39.61], [4.54, 10.75, 39.61], [2.33, 13.45, 39.44], [4.52, 5.78, 39.16], [0.11, 2.03, 38.77], [0.99, 6.85, 38.67], [3.97, 14.61, 38.68], [0.95, 12.08, 38.58], [3.11, 4.64, 38.55], [3.04, 9.63, 38.49], [3.47, 7.02, 37.98], [3.4, 12.01, 37.92], [0.6, 4.57, 37.89], [2.54, 2.02, 37.79], [0.56, 9.8, 37.8], [1.44, 14.62, 37.7], [2.0, 10.86, 37.31], [4.18, 3.19, 37.03], [4.81, 13.33, 36.86], [1.97, 5.89, 36.86], [4.18, 8.59, 36.69], [2.0, 0.92, 36.41], [1.44, 12.05, 36.02], [0.57, 1.99, 35.92], [2.54, 9.76, 35.93], [0.6, 7.22, 35.82], [3.4, 14.65, 35.8], [3.47, 4.77, 35.74], [3.04, 2.16, 35.23], [3.12, 7.15, 35.16], [0.95, 14.59, 35.14], [3.97, 12.04, 35.04], [0.99, 4.94, 35.05], [0.12, 9.76, 34.94], [4.52, 6.01, 34.56], [2.33, 13.21, 34.27], [1.7, 8.47, 34.11], [4.54, 1.04, 34.11], [2.33, 3.74, 33.94], [4.52, 10.94, 33.66], [0.11, 7.19, 33.27], [0.99, 12.01, 33.16], [3.97, 4.9, 33.18], [0.95, 2.36, 33.07], [3.16, 9.75, 33.05], [3.12, 14.75, 33.0], [3.47, 12.15, 32.45], [3.4, 2.3, 32.47], [0.64, 9.7, 32.42], [2.56, 7.27, 32.18], [0.65, 0.01, 32.39], [1.44, 4.89, 32.17], [2.03, 1.12, 31.84], [4.29, 8.36, 31.43], [4.84, 3.52, 31.35], [1.94, 11.03, 31.39], [4.27, 13.73, 31.23], [2.04, 6.04, 30.91], [1.52, 2.3, 30.55], [0.74, 7.21, 30.22], [2.58, 14.83, 30.5], [0.7, 12.4, 30.28], [3.52, 5.01, 30.46], [3.36, 9.93, 30.26], [3.18, 7.28, 29.59], [3.29, 12.48, 29.39], [1.08, 4.78, 29.61], [4.03, 2.47, 29.61], [0.79, 9.94, 29.64], [0.17, 0.1, 29.64], [4.56, 11.21, 28.91], [2.27, 3.26, 28.61], [1.66, 13.8, 28.66], [4.48, 5.86, 28.7], [2.3, 8.9, 28.72], [4.55, 1.17, 28.23], [0.68, 11.97, 27.72], [0.53, 2.54, 27.47], [3.66, 10.19, 27.69], [2.81, 0.95, 27.84], [3.3, 4.69, 27.57], [0.35, 14.73, 27.2]], "largest_force_eV_per_A": 0.054}, "notes_on_the_results": {"warnings": ["Lu₂WO₆'s bare levels, and so the dipole, are those of its partly filled plane, and may be far from a real surface's. So may the line-up, where the crystals hardly bond.", "The joined cell has rearranged, moving an atom of I in KI by 2.4 Å, and another search could end elsewhere.", "The crystals have begun to react or mix, and the values include that. These atoms have lost at least half of their shortest bonds to their own crystal, and are bonded to the other: 1 I of KI (from K to Lu)."]}, "run_times": ["structure search with the learned potential PET-MAD and D3 (162 atoms): 642 s on 16 vCPUs (AMD EPYC).", "r²SCAN+rVV10 potentials and edges of a bulk crystal in our DFT code (2 atoms): 4 s on 16 vCPUs (AMD EPYC).", "HSE06 band edges of a bulk crystal in our DFT code (2 atoms): 7 s on 16 vCPUs (AMD EPYC).", "r²SCAN+rVV10 potentials and edges of a bulk crystal in our DFT code (36 atoms): 31 s on 16 vCPUs (AMD EPYC).", "HSE06 band edges of a bulk crystal in our DFT code (36 atoms): 98 s on 60 vCPUs (AMD EPYC).", "r²SCAN+rVV10 relaxation of a slab in our DFT code, 5 runs (126 to 162 atoms): 907 to 4,735 s each on 16 vCPUs (AMD EPYC, Intel Xeon).", "r²SCAN+rVV10 single point of a slab in our DFT code, 4 runs (126 to 162 atoms): 190 to 1,167 s each on 16 vCPUs (AMD EPYC).", "r²SCAN+rVV10 relaxation of a slab in our DFT code (36 atoms): 30 s on 16 vCPUs (AMD EPYC).", "r²SCAN+rVV10 single point of a slab in our DFT code (36 atoms): 21 s on 16 vCPUs (AMD EPYC)."]}